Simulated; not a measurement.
{"property": "nucleation of a metal on a surface: a small cluster, flat against heaped", "metal": "Ag", "atoms": 5, "substrate": "Cu(100)", "series": ["Ag clusters on Cu(100), by the number of atoms", "Clusters of 5 atoms on Cu(100), by the metal", "Clusters of 5 Ag atoms, by the substrate"], "slab": "The slab was cut from the bulk crystal, and its lowest 32 atoms are held. Its cell has 80 atoms.", "method": "Plane-wave PAW DFT, with a dipole correction, a 3×3 k-mesh and 0.15 eV of Gaussian smearing, from which the energies are extrapolated to none. r²SCAN+rVV10 (cutoff 450 eV) chose the structures. RPBE (420 eV) and PBEsol (420 eV) relaxed those again wherever they give a value, with no wider search. Each of these has its own lattice constant. In the DFT code each final energy had a search for lower electronic states with collinear spins, which doesn't try every magnetic order. There is no spin–orbit, zero-point or thermal term, and no vibrations were calculated. The free atom is in each method's lowest state, which needn't be the real atom's.", "search": "The learned potentials PET-MAD-S v1.6.0 and PET-OMat-S v1.0.0 (with D3) relaxed 200 random, grown and altered starts, and any that split or came within 4.3 Å of its periodic image was dropped. r²SCAN+rVV10 at 450 eV on a 2×2 k-mesh shifted off Γ began to relax 17 of their low structures, and went on with 5, of which 3 had the full settings. A potential also chose some of the relaxations' steps, but every structure here ends on DFT's own forces (at most 0.06 eV/Å, or 0.08 in the other relaxed methods).", "definitions": "A cluster is heaped if an atom sits on top of others, or stands over 1.2 Å above one and clearly further from the slab, so an upright one counts. Any other is called flat, and can be tilted, puckered or even three-dimensional. Either may be a saddle. One under which a bond of the slab has parted counts apart, as reacted. Reactions, alloying and defects weren't searched for. But for their difference, the energies are of the lower of flat and heaped, and a positive binding is a gain.", "known_errors": "This method missed our own marks against measurements. In r²SCAN+rVV10, dimers' binding on metals had a median error of 47% (0.09 eV; always guessing the measured median gives 34%), too strong in 6 of 14, with the right sign in 10 of 11 changes over 0.1 eV. Lone atoms' binding, nearly all on metals, had a median error of 26% (0.53 eV; always guessing the measured median gives 15%), too strong in 21 of 26, with the right sign in 48 of 62 changes over 0.1 eV. Whether the flat cluster of six is the lower gave the observed wetting in 50 of 59 pairs, and wrongly said 'wets' in 9 and 'does not wet' in 0, while guessing that metals alone are wetted gets 50. No nitride, silica or passivated face was among these. A search of twice the effort from another seed, on 25 random pairs of this sort, ended over 0.1 eV lower for 8 of 129 structures and as much higher for 1 (by at most 1.2 eV, or 11% of that one's binding against free atoms). It found 6 forms that the first hadn't, and missed 3. With a denser mesh (and a metal one layer thicker) or a wider sheet, the binding per atom of 12 clusters of four against free atoms moved by at most 0.09 eV (2%). Heaped less flat moved by at most 0.11 eV (10% of its mean size), but for one case whose new search missed the lowest heap, by 2.0 eV.", "doubts": ["Some of these results are doubtful; see the notes after them."], "energies_eV": {"heaped less flat, for the whole cluster (positive if flat is lower)": {"r²SCAN+rVV10": 0.71, "RPBE": 0.47, "PBEsol": 0.64}, "binding per atom, against lone adatoms": {"r²SCAN+rVV10": 0.21, "RPBE": 0.12, "PBEsol": 0.21}, "binding of the last atom, against a lone adatom": {"r²SCAN+rVV10": 0.24, "RPBE": 0.13, "PBEsol": 0.23}, "energy per atom over the bulk metal": {"r²SCAN+rVV10": 0.13, "RPBE": 0.0, "PBEsol": 0.11}, "binding per atom, against free atoms": {"r²SCAN+rVV10": 3.05, "RPBE": 2.02, "PBEsol": 2.98}, "binding against two clusters, of 3 and 2 atoms": {"r²SCAN+rVV10": 0.32, "RPBE": 0.13, "PBEsol": 0.31}}, "agreement_on_the_sign": {"heaped less flat, for the whole cluster (positive if flat is lower)": "all 3 methods agree", "binding per atom, against lone adatoms": "all 3 methods agree"}, "structures_in_r²SCAN+rVV10": {"surface_cell_ang": [[10.07, 0.0], [0.0, 10.07]], "flat": {"shape": "planar", "raised_atoms": 0, "distances_between_neighbours_ang": [2.72, 2.73, 2.78, 2.78, 2.79], "each_atom's_nearest_in_the_slab_ang": ["Cu 2.57, Cu 2.60, Cu 2.66, Cu 2.71", "Cu 2.61, Cu 2.61, Cu 2.67, Cu 2.75", "Cu 2.55, Cu 2.58, Cu 2.62, Cu 2.70", "Cu 2.54, Cu 2.61, Cu 2.68, Cu 2.73", "Cu 2.57, Cu 2.63, Cu 2.65, Cu 2.66"], "heights_over_the_clean_slab's_highest_atom_but_H_ang": [1.96, 2.01, 1.92, 1.95, 1.95], "largest_move_of_a_slab_atom_but_H_ang": 0.12, "bader_charge_e": -0.31, "atoms'_Hirshfeld_moments_muB": [0.0, 0.0, 0.0, 0.0, 0.0], "moment_of_the_cell_muB": 0.0, "work_function_eV": 4.08, "binding_within_the_cluster_lifted_off_and_frozen_eV": 6.04, "binding_of_that_frozen_cluster_to_the_slab_eV": 9.19, "distance_to_its_periodic_image_ang": 4.6, "atoms_from_its_middle_ang": ["Ag -0.67 1.61 0.00", "Ag -0.49 -1.16 0.05", "Ag -3.20 -0.95 -0.04", "Ag 2.24 -1.14 0.00", "Ag 2.12 1.63 -0.01"], "nearest_slab_atoms_ang": ["Cu 3.31 -2.30 -1.99", "Cu -4.31 0.29 -1.98", "Cu 3.29 2.81 -1.97", "Cu -1.80 2.81 -1.97", "Cu -4.31 -2.27 -1.96", "Cu -1.81 0.26 -1.90", "Cu -1.79 -2.30 -1.90", "Cu 3.32 0.26 -1.93", "Cu 0.79 -2.32 -1.92", "Cu 0.74 2.82 -1.90", "Cu 0.77 0.25 -1.84"]}, "heaped": {"shape": "three-dimensional", "raised_atoms": 1, "distances_between_neighbours_ang": [2.76, 2.76, 2.76, 2.76, 2.81, 2.81, 2.81, 2.81], "each_atom's_nearest_in_the_slab_ang": ["Cu 2.54, Cu 2.65, Cu 2.65, Cu 2.72", "Cu 2.54, Cu 2.65, Cu 2.65, Cu 2.72", "Cu 2.54, Cu 2.65, Cu 2.65, Cu 2.72", "Cu 2.54, Cu 2.65, Cu 2.65, Cu 2.72", "Cu 3.77"], "heights_over_the_clean_slab's_highest_atom_but_H_ang": [1.95, 1.95, 1.95, 1.95, 3.86], "largest_move_of_a_slab_atom_but_H_ang": 0.1, "bader_charge_e": -0.18, "atoms'_Hirshfeld_moments_muB": [0.0, 0.0, 0.0, 0.0, 0.0], "moment_of_the_cell_muB": 0.0, "work_function_eV": 4.04, "binding_within_the_cluster_lifted_off_and_frozen_eV": 6.23, "binding_of_that_frozen_cluster_to_the_slab_eV": 8.29, "distance_to_its_periodic_image_ang": 7.3, "atoms_from_its_middle_ang": ["Ag -1.40 1.40 -0.38", "Ag 1.40 -1.40 -0.38", "Ag -1.40 -1.40 -0.38", "Ag 1.40 1.40 -0.38", "Ag 0.00 0.00 1.53"], "nearest_slab_atoms_ang": ["Cu -2.55 2.55 -2.34", "Cu -2.55 -2.55 -2.34", "Cu 2.55 2.55 -2.34", "Cu 2.55 -2.55 -2.34", "Cu -2.58 0.00 -2.30", "Cu 2.58 0.00 -2.30", "Cu 0.00 2.58 -2.30", "Cu 0.00 -2.58 -2.30", "Cu 0.00 0.00 -2.24"]}}, "lone_adatom": {"binding_against_the_free_atom_eV": {"r²SCAN+rVV10": 2.84, "RPBE": 1.89, "PBEsol": 2.76}, "in_r²SCAN+rVV10": {"each_atom's_nearest_in_the_slab_ang": ["Cu 2.57, Cu 2.57, Cu 2.58, Cu 2.58"], "heights_over_the_clean_slab's_highest_atom_but_H_ang": [1.86], "largest_move_of_a_slab_atom_but_H_ang": 0.03, "bader_charge_e": -0.05, "atoms'_Hirshfeld_moments_muB": [0.0], "moment_of_the_cell_muB": 0.0, "work_function_eV": 4.33}}, "free_atom's_unpaired_electrons": {"r²SCAN+rVV10": 1.0, "RPBE": 1.0, "PBEsol": 1.0}, "bulk_metal_cohesive_energy_eV": {"r²SCAN+rVV10": 3.17, "RPBE": 2.02, "PBEsol": 3.09}, "clean_slab_in_r²SCAN+rVV10": {"work_function_eV": 4.6}, "other_runs": "Those of the lone adatom, the clean slab and the other references are in this pair's record of two atoms, and each smaller cluster's in its own.", "notes_on_the_results": {"doubts": ["With 5 Ag a learned potential gave a lower structure that came too near its periodic image, such as an endless chain, so a larger cell may hold a lower and longer shape."]}, "run_times": ["search for a cluster's structures on the learned potential PET-MAD-S v1.6.0 (85 atoms): 553 s on 8 vCPUs (AMD EPYC).", "search for a cluster's structures on the learned potential PET-OMat-S v1.0.0 (85 atoms): 192 s on 8 vCPUs (AMD EPYC).", "r²SCAN+rVV10 points of a first look at a cluster (first steps chosen on PET-MAD-S v1.6.0, corrected to them), in the DFT code, 9 runs (85 atoms): 57 to 225 s each on 8 vCPUs (AMD EPYC, AMD EPYC 9755, Intel Xeon).", "r²SCAN+rVV10 points of a first look at a cluster (first steps chosen on PET-OMat-S v1.0.0, corrected to them), in the DFT code, 8 runs (85 atoms): 91 to 264 s each on 8 vCPUs (AMD EPYC, AMD EPYC 9755, Intel Xeon).", "r²SCAN+rVV10 points that relax a cluster, with the search for lower states (first steps chosen on PET-OMat-S v1.0.0, corrected to them), in the DFT code, 3 runs (85 atoms): 576 to 1,341 s each on 16 vCPUs (AMD EPYC, Intel Xeon, Intel Xeon 6975P-C).", "RPBE points that relax a cluster, with the search for lower states (first steps chosen on PET-OMat-S v1.0.0, corrected to them), in the DFT code, 2 runs (85 atoms): 441 to 532 s each on 16 vCPUs (Intel Xeon).", "PBEsol points that relax a cluster, with the search for lower states (first steps chosen on PET-OMat-S v1.0.0, corrected to them), in the DFT code, 2 runs (85 atoms): 231 to 701 s each on 16 vCPUs (AMD EPYC, AMD EPYC 9755).", "r²SCAN+rVV10 single points of a cluster lifted off its slab, with the search for lower states, in the DFT code, 2 runs (5 atoms): 93 to 129 s each on 8 vCPUs (AMD EPYC 9755, Intel Xeon)."]}